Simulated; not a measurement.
{"material": "P-42₁m BaTe₃(100) on R-3m Bi₂Te₃(0001)", "family": "junctions of semiconductors and insulators", "design": {"substrate": "Bi2Te3", "film": "BaTe3", "fit": 1}, "method": "One abrupt interface between two stoichiometric slabs in vacuum, at 0 K, with the film strained to the substrate. Indices are on the axes of each space group's standard setting. Each crystal was relaxed beforehand in r²SCAN+rVV10 in VASP. The learned potential PET-MAD ranked its faces and endings, and with D3 chose the arrangement, and but for magnetic metals and some other magnets set the film's thinning and inner displacements and each slab's far face, which DFT holds as they are. r²SCAN+rVV10 in our DFT code (PAW, 480 eV, dipole correction) relaxed up to 6 Å on each side of the interface, and the same atoms of each slab alone, for up to three pairs of endings. The values are those of the pair with the highest work of separation less the cost of its two cuts, which is the potential's less what the bare slabs gain in DFT. Band edges are those of the unstrained bulk crystals in HSE06, plus any spin–orbit shift, lined up by the atoms' potentials in each slab's middle, and followed to the interface along any field there. The spin–orbit shifts of Bi₂Te₃ are HSE06's own, on that build. They're how far the whole zone's edges move, against the mean potential, when the coupling is turned on. The spin–orbit shifts of BaTe₃ are from r²SCAN in VASP.", "check_against_measurements": {"summary": "The valence offsets were compared with published measurements on 103 pairs, whatever face was measured, and the conduction offsets on 40, many of them derived from measured gaps. They were 0.91 and 0.93 eV off (root mean square). Half of the valence offsets were within 0.38 eV, but 19 missed by over 1 eV, and the worst by 3.9 eV. Sorted afterwards, those with a face that is said to be made neutral by a partly filled plane, or with a warning of a field, did no better than predicting no change, and those with a gap of over 6 eV were about 1.2 eV off. The work and the dipole are unchecked. About a fifth of the library was added after this comparison: most of its magnets, ordered alloys and semimetals, every crystal of over 24 atoms, and those with Pr, Nd or a noble gas.", "properties": {"valence offset": {"bar": "missed, with a mean error in a change of 0.92 eV, against a bar of 0.35 and 1.76 for predicting no change", "least_change_taken_as_resolved": "0.95 eV"}, "conduction offset": {"bar": "missed, with a mean error in a change of 0.70 eV, against a bar of 0.35 and 1.42 for predicting no change", "least_change_taken_as_resolved": "0.95 eV"}}}, "known_limit": "Our DFT code often warns that a k-mesh, which is shifted off Γ, lacks the crystal's symmetry. For 107 bulk crystals with that warning, the HSE06 gaps were within 0.1 eV of VASP's. Its effect on the slabs is untested.", "warnings": ["Nothing tests how far the two crystals would react in time, or whether this interface could be grown. Other faces, endings or oxygen contents can give very different values."], "caution": "Some of these results are doubtful; see the notes after them.", "substrate": {"formula": "Bi2Te3", "space_group": "R-3m", "lattice_lengths_A": [4.393, 4.393, 31.582], "face": "(0001)", "cells_in_the_ending": 1, "outer_planes_before_relaxing": "Te, Bi at 1.7 Å", "on_the_relaxed_bare_face": "each element's outermost atom lies at a depth of 0.0 Å for Te and 1.7 Å for Bi", "hse06_gap_eV": 0.08, "r2scan_rvv10_gap_without_spin_orbit_coupling_eV": 0.72, "spin_orbit_coupling_included": true, "bare_ionisation_energy_eV": 5.3, "bare_electron_affinity_eV": 5.21}, "film": {"formula": "BaTe3", "space_group": "P-42_1m", "lattice_lengths_A": [7.971, 7.971, 4.426], "face": "(100)", "cells_in_the_ending": 1, "outer_planes_before_relaxing": "Te, BaTe at 1.6 Å", "on_the_relaxed_bare_face": "each element's outermost atom lies at a depth of 0.0 Å for Te and 2.0 Å for Ba", "note": "The lattice lengths are the unstrained crystal's, and the bare levels the strained film's.", "hse06_gap_eV": 1.37, "r2scan_rvv10_gap_without_spin_orbit_coupling_eV": 1.07, "spin_orbit_coupling_included": true, "bare_ionisation_energy_eV": 5.68, "bare_electron_affinity_eV": 4.3}, "fit": "1 cell of BaTe₃(100) on 2 of Bi₂Te₃(0001), with [001] along [1-210], in 33.4 Å² and 54 atoms; the film is strained by −0.8% and −4.5% in the plane and +3.4% along its normal", "values": {"valence_offset_eV": -0.25, "conduction_offset_eV": 1.04, "work_of_separation_J_per_m2": 0.28, "shortest_distance_across_A": 3.39, "interface_dipole_eV": 0.13, "alignment": "straddling (type I), with the lower conduction edge in Bi₂Te₃ and the higher valence edge in Bi₂Te₃"}, "standard_errors": {}, "definitions": {"valence_offset_eV": "The film's valence edge less the substrate's.", "conduction_offset_eV": "The film's conduction edge less the substrate's.", "work_of_separation_J_per_m2": "The energy to part the interface into two relaxed slabs, with the film still strained.", "shortest_distance_across_A": "The shortest distance between an atom of the substrate and one of the film.", "interface_dipole_eV": "How far joining raises the film's levels against the substrate's, from where a common vacuum level puts them."}, "search": ["the learned potential PET-MAD, with D3's dispersion, relaxed 32 placings, and has a work of separation of 0.27 J/m² for this one", "Bi₂Te₃ ends, before relaxing and in one cell of its face, in Te, Bi at 1.7 Å", "BaTe₃ ends, before relaxing and in one cell of its face, in Te, BaTe at 1.6 Å"], "other_endings": [], "bonding": "shortest distance across 3.39 Å (Te–Te, the film's atom first); contacts within 1.17 times their covalent radii and 0.7 Å of both atoms' shortest: none", "structure": {"cell_A": [[4.393, 0.0, 0.0], [0.0, 7.609, 0.0], [0.0, 0.0, 69.12]], "symbols": "Te Bi Te Bi Te Te Bi Te Bi Te Te Bi Te Bi Te Te Bi Te Bi Te Te Bi Te Bi Te Te Bi Te Bi Te Te Ba Te Te Te Ba Te Te Te Ba Te Te Te Ba Te Te Te Ba Te Te Te Ba Te Te", "substrate_atoms": 30, "positions_from_the_learned_potential_A": [[0.01, 0.0, 7.07], [2.2, 1.27, 8.78], [0.0, 2.54, 10.84], [0.0, 0.0, 12.88], [2.2, 1.27, 14.6], [0.0, 2.54, 17.61], [2.2, 3.8, 19.33], [2.2, 1.27, 21.37], [0.0, 2.54, 23.4], [2.2, 3.8, 25.12], [2.2, 1.27, 28.14], [4.39, 2.54, 29.86], [0.0, 0.05, 31.92], [2.2, 1.31, 33.98], [0.01, 2.62, 35.7], [2.2, 3.81, 7.07], [0.01, 5.08, 8.78], [2.2, 6.34, 10.84], [2.2, 3.8, 12.88], [4.39, 5.07, 14.6], [2.2, 6.34, 17.61], [4.39, 7.61, 19.33], [4.39, 5.07, 21.37], [2.2, 6.34, 23.4], [4.39, 7.61, 25.12], [0.0, 5.07, 28.14], [2.2, 6.34, 29.86], [2.19, 3.77, 31.89], [0.01, 5.04, 33.91], [2.19, 6.27, 35.61], [0.23, 3.52, 62.05], [2.43, 1.57, 60.03], [2.02, 5.11, 60.57], [0.27, 6.7, 58.85], [0.24, 3.11, 57.82], [2.43, 5.35, 56.19], [2.95, 1.55, 56.2], [0.2, 7.59, 54.53], [0.24, 3.79, 53.73], [2.41, 1.55, 52.08], [1.88, 5.35, 52.07], [0.23, 6.92, 50.42], [0.21, 3.11, 49.61], [2.43, 5.35, 47.95], [2.95, 1.55, 47.96], [0.2, 7.59, 46.29], [0.24, 3.79, 45.49], [2.41, 1.55, 43.84], [1.88, 5.35, 43.83], [0.19, 6.88, 42.21], [0.16, 2.95, 41.24], [2.39, 5.34, 39.95], [2.69, 1.37, 39.6], [0.22, 7.46, 38.14]], "relaxed_positions_A": [[0.01, 0.0, 7.07], [2.2, 1.27, 8.78], [0.0, 2.54, 10.84], [0.0, 0.0, 12.88], [2.2, 1.27, 14.6], [0.0, 2.54, 17.61], [2.2, 3.8, 19.33], [2.2, 1.27, 21.37], [0.0, 2.54, 23.4], [2.2, 3.8, 25.12], [2.2, 1.27, 28.14], [4.39, 2.54, 29.86], [-0.0, 0.03, 31.91], [2.2, 1.29, 33.97], [0.01, 2.59, 35.68], [2.2, 3.81, 7.07], [0.01, 5.08, 8.78], [2.2, 6.34, 10.84], [2.2, 3.8, 12.88], [4.39, 5.07, 14.6], [2.2, 6.34, 17.61], [4.39, 7.61, 19.33], [4.39, 5.07, 21.37], [2.2, 6.34, 23.4], [4.39, 7.61, 25.12], [0.0, 5.07, 28.14], [2.2, 6.34, 29.86], [2.18, 3.78, 31.88], [0.02, 5.04, 33.91], [2.19, 6.27, 35.63], [0.19, 3.52, 62.06], [2.4, 1.57, 60.03], [1.99, 5.11, 60.57], [0.24, 6.7, 58.86], [0.2, 3.11, 57.82], [2.39, 5.35, 56.2], [2.92, 1.55, 56.21], [0.17, 7.59, 54.54], [0.21, 3.79, 53.74], [2.38, 1.55, 52.08], [1.85, 5.35, 52.08], [0.2, 6.92, 50.43], [0.17, 3.11, 49.62], [2.39, 5.35, 47.96], [2.92, 1.55, 47.97], [0.17, 7.59, 46.3], [0.21, 3.79, 45.5], [2.38, 1.55, 43.84], [1.85, 5.35, 43.84], [0.19, 6.89, 42.22], [0.15, 2.96, 41.29], [2.4, 5.35, 39.98], [2.78, 1.37, 39.64], [0.23, 7.45, 38.13]], "largest_force_eV_per_A": 0.023}, "notes_on_the_results": {"warnings": ["Spin–orbit coupling may close or invert Bi₂Te₃'s gap, so its edges may be out by a few tenths of an eV.", "The comparison with measurements had no search of the whole zone, and took every spin–orbit shift from r²SCAN, so it doesn't test how the edges of Bi₂Te₃ are found here."]}, "run_times": ["structure search with the learned potential PET-MAD and D3 (54 atoms): 82 s on 16 vCPUs (AMD EPYC).", "r²SCAN+rVV10 potentials and edges of a bulk crystal in our DFT code, 2 runs (5 to 8 atoms): 6 to 7 s each on 16 vCPUs (AMD EPYC).", "HSE06 band edges of a bulk crystal in our DFT code, 2 runs (5 to 8 atoms): 10 to 32 s each on 16 vCPUs (AMD EPYC, Intel Xeon).", "r²SCAN+rVV10 relaxation of a slab in our DFT code, 3 runs (24 to 54 atoms): 29 to 127 s each on 16 vCPUs (Intel Xeon).", "r²SCAN+rVV10 single point of a slab in our DFT code, 3 runs (24 to 54 atoms): 26 to 93 s each on 16 vCPUs (Intel Xeon).", "HSE06 band edges of Bi₂Te₃, at listed points and over the zone, in our DFT code (5 atoms): 14 s on 16 vCPUs (AMD EPYC).", "HSE06 band edges of Bi₂Te₃ over the zone, without and with spin–orbit coupling, each started from r²SCAN, in our DFT code (5 atoms): 174 s on 16 vCPUs (Intel Xeon).", "HSE06 band edges of BaTe₃, at listed points and over the zone, in our DFT code (8 atoms): 19 s on 16 vCPUs (AMD EPYC)."]}